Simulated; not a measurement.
{"series": "Single impacts of Ar at 25 eV on amorphous SiO₂ with 1.4 free OH per nm², along the normal", "what_changes": "the aim", "about": "These values are gathered from the members' own records, and the series may have further members that aren't given here. A pair of members is compared in the methods that have both. The methods disagree on it if two put it in opposite orders, each by more than any stated margin, and it's otherwise too close to tell if one is within that margin. Signs are counted likewise. A percentage is null where the mean size is within the margin. Agreement between methods doesn't show that they're right.", "quantities": [{"quantity": "the share of its energy that the projectile takes away, in %", "methods_and_checks": ["Each value is from one trajectory of a neutral atom into a slab at rest, by Born–Oppenheimer dynamics in VASP in the functional that is named. It hasn't been checked against measurements. The periodic cells are small, which can change what leaves and the damage. Such cells were tested against much larger ones with Ar, on a learned potential. Where either cell lost an atom off its top, both lost as many in about 70%. The counts of broken bonds differed by 28% of their mean. Bonds are judged by distance."], "members": [{"member": "a point 0.1 Å from the highest Si atom", "note": "In r²SCAN: The Ar is reflected, and keeps 3.37 eV (13.5% of its energy). Nothing else leaves within 513 fs. No bond is left broken or new. Its own record lists a doubt.", "r²SCAN": 13.5}, {"member": "a point 0.1 Å from the middle of the widest gap between the top atoms", "note": "In r²SCAN: The Ar is reflected, and keeps 3.84 eV (15.4% of its energy). Nothing else leaves within 322 fs. No bond is left broken or new. Its own record lists a doubt.", "r²SCAN": 15.4}, {"member": "point 1 of an evenly scattered sequence", "note": "In r²SCAN: The Ar is reflected, and keeps 0.64 eV (2.6% of its energy). Nothing else leaves within 390 fs. No bond is left broken or new. Its own record lists a doubt.", "r²SCAN": 2.6}, {"member": "point 2 of an evenly scattered sequence", "note": "In r²SCAN: The Ar is reflected, and keeps 1.35 eV (5.4% of its energy). Nothing else leaves within 577 fs. No bond is left broken or new. Its own record lists a doubt.", "r²SCAN": 5.4}]}, {"quantity": "the projectile's greatest depth beneath the host's highest atom, in Å", "methods_and_checks": ["Each value is from one trajectory of a neutral atom into a slab at rest, by Born–Oppenheimer dynamics in VASP in the functional that is named. It hasn't been checked against measurements."], "members": [{"member": "a point 0.1 Å from the highest Si atom", "note": "Its own record lists a doubt.", "r²SCAN": -0.35}, {"member": "a point 0.1 Å from the middle of the widest gap between the top atoms", "note": "Its own record lists a doubt.", "r²SCAN": 3.56}, {"member": "point 1 of an evenly scattered sequence", "note": "Its own record lists a doubt.", "r²SCAN": 2.43}, {"member": "point 2 of an evenly scattered sequence", "note": "Its own record lists a doubt.", "r²SCAN": 5.22}]}, {"quantity": "the greatest kinetic energy of any of the slab's atoms, in eV", "methods_and_checks": ["Each value is from one trajectory of a neutral atom into a slab at rest, by Born–Oppenheimer dynamics in VASP in the functional that is named. It hasn't been checked against measurements."], "members": [{"member": "a point 0.1 Å from the highest Si atom", "note": "Its own record lists a doubt.", "r²SCAN": 5.43}, {"member": "a point 0.1 Å from the middle of the widest gap between the top atoms", "note": "Its own record lists a doubt.", "r²SCAN": 8.01}, {"member": "point 1 of an evenly scattered sequence", "note": "Its own record lists a doubt.", "r²SCAN": 11.8}, {"member": "point 2 of an evenly scattered sequence", "note": "Its own record lists a doubt.", "r²SCAN": 3.47}]}, {"quantity": "the potential energy at the step with the greatest force on the projectile, in eV", "methods_and_checks": ["Single points in VASP on structures from one r²SCAN trajectory for each member, counted from the slab at rest and the projectile far away. All the methods share those structures, and what an impact leaves is partly chance, so their agreement doesn't make a jump between members a trend. No such energy has been checked against a measurement."], "members": [{"member": "a point 0.1 Å from the highest Si atom", "note": "Its own record lists a doubt.", "r²SCAN": 11.99, "r²SCAN+rVV10": 11.87, "PBEsol": 11.43, "RPBE": 12.54}, {"member": "a point 0.1 Å from the middle of the widest gap between the top atoms", "note": "Its own record lists a doubt.", "r²SCAN": 8.14, "r²SCAN+rVV10": 7.96, "PBEsol": 7.61, "RPBE": 8.69}, {"member": "point 1 of an evenly scattered sequence", "note": "Its own record lists a doubt.", "r²SCAN": 8.94, "r²SCAN+rVV10": 8.83, "PBEsol": 8.46, "RPBE": 9.35}, {"member": "point 2 of an evenly scattered sequence", "note": "Its own record lists a doubt.", "r²SCAN": 15.14, "r²SCAN+rVV10": 14.92, "PBEsol": 14.29, "RPBE": 15.78}], "agreement": {"margin": 0.2, "all methods": {"on_each_member's_sign": {"agree": 4, "disagree": 0}, "on_each_pair's_order": {"agree": 6, "disagree": 0}}, "r²SCAN+rVV10 against r²SCAN": {"on_each_member's_sign": {"agree": 4, "disagree": 0}, "on_each_pair's_order": {"agree": 6, "disagree": 0}, "mean_difference": -0.158, "mean_absolute_difference_as_percent_of_the_mean_size": 1.4, "mean_absolute_difference_in_changes_between_members_as_percent_of_their_mean_size": 1.6}, "PBEsol against r²SCAN": {"on_each_member's_sign": {"agree": 4, "disagree": 0}, "on_each_pair's_order": {"agree": 6, "disagree": 0}, "mean_difference": -0.605, "mean_absolute_difference_as_percent_of_the_mean_size": 5.5, "mean_absolute_difference_in_changes_between_members_as_percent_of_their_mean_size": 4.7}, "RPBE against r²SCAN": {"on_each_member's_sign": {"agree": 4, "disagree": 0}, "on_each_pair's_order": {"agree": 6, "disagree": 0}, "mean_difference": 0.537, "mean_absolute_difference_as_percent_of_the_mean_size": 4.9, "mean_absolute_difference_in_changes_between_members_as_percent_of_their_mean_size": 2.9}}}]}